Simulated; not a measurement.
{"property": "local vibrational modes of a defect", "host": "wurtzite ZnO", "formula": "ZnO", "defect": "Cu on a site of Zn paired with Na on a site of Zn", "symbol": "Cu_Zn–Na_Zn", "charge": "0", "space_group_of_the_host": "P6_3mc", "series": ["Local modes of Na on a site of Zn paired with another defect, in wurtzite ZnO", "Local modes of Cu_Zn–Na_Zn in wurtzite ZnO, by charge", "Local modes of Cu_Zn–Na_Zn(0) across hosts"], "method": "Every value is calculated by DFT, and not measured, in the plane-wave PAW program VASP 6.6.1, and is in the meta-GGA r²SCAN unless it's under another method's name. The cell has 72 sites, on the lattice of r²SCAN in our DFT code, with one mean-value k-point, a cutoff of 500 eV and the PAW files Cu_GW, Na_pv, O_GW_new and Zn_GW. Each run began with a rough one in PBEsol. The form and spin that it starts from were the lowest at this charge in HSE06, in a search of many sites, shapes and spins in our DFT code, on an earlier build, in which this charge is stable for some Fermi levels. That leaves out states whose carrier spreads into the host's bands. Such a search misses a lower form in about 4% of cases. r²SCAN relaxed that start, and moved the light atom (Na#1) by ±0.02 Å along three axes. The other force constants began as the perfect supercell's in r²SCAN, with guessed springs for new bonds. Those that a local mode needs were then calculated, by further moves along it, until at least 95% of it lay along calculated moves. That analysis is by our own code. To compare methods, the screened hybrid HSE06 and the GGAs PBEsol and RPBE were each set to relax the defect in that cell, and to move one light atom there along its stiffest axis. All keep that one lattice. Each method's own would change its values. There is no dispersion term, spin–orbit coupling, temperature or zero-point expansion of the lattice.", "lab_check": "For modes of heavier atoms, r²SCAN passed a check against 45 measured lines in semiconductors, with none in an oxide. It found no mode for one. Its harmonic values of the rest were 2.0% off on average and 9% at worst, and its changes between defects in one host were 8% off, with the right sign in 269 of the 270 that were over 3%. HSE06 was about 2% off, and PBEsol and RPBE 3 to 4% too low. Over both H and heavier atoms, 45 isotope shifts were 4.6% off. Most of the measured lines were read in abstracts, reviews and tables, and no mode in a gap of the host's bands was among them.", "known_error": "In 95 defects in oxides, nitrides and other crystals with wide gaps, a cell of about twice this size changed local modes by 0.5% on average and 2.6% at most, but for one that relaxed otherwise. A 2×2×2 k-mesh changed those of about 120 defects by 0.2% on average and 3% at most. Harder PAW files at 950 eV changed 115 defects' modes by 0.5% on average and 7% at most. Moving every atom changed three defects' by at most 0.2%. A mode near a band's edge can count as local in one cell and not in another, and one can be missed if it's weakly localised, above all in a gap, or if it lies mostly on a displaced neighbour. Under 1,000 cm⁻¹ HSE06's values, which come from its forces, are now and then rough. ", "definitions": "A local mode here lies outside the perfect crystal's phonon bands (over 1% above their top, or in a gap and 2.5% clear of them), and has at least 30% of its kinetic energy on the light atoms and their neighbours. The defect's other atoms may have modes of their own, which are given apart, and only where they were calculated and lie over 2% above the bands. The point group is that of the atoms within about 3 Å of the defect, to 0.05 Å. Modes that it makes degenerate are given as one, at their mean, since the cell's shape and its k-points can split them, and can lower the point group too. Wavenumbers are harmonic unless they're called anharmonic, and are for each element's commonest isotope. Whether a mode shows in infrared absorption or Raman scattering isn't calculated. A light atom's force constants and own wavenumbers are with every other atom held, along its three principal axes, and aren't lines of a spectrum. Its quartiles are those of the wavenumbers among which its kinetic energy along that axis is shared once all atoms move. Inside the host's bands these are rough, since they rest mostly on the perfect crystal's force constants, and are no sharp lines. A small v is a vacancy.", "notes": ["In the run with a net spin of 0 μB the energy stopped changing before the density was self-consistent, so that energy is rough."], "structure_in_r²SCAN": {"shape": "One Na lies on a 4-fold site of Zn, with 4 O at 2.17 to 2.23 Å. One Cu lies on a 4-fold site of Zn, with 4 O at 1.86 to 1.94 Å. Those two atoms are 3.12 Å apart.", "point_group": "Cs", "atoms_Å": {"Na#1": "0.000 0.000 0.000", "O#2": "1.794 -1.005 -0.705", "O#3": "0.021 2.060 -0.698", "O#4": "0.029 0.027 2.186", "O#5": "-1.821 -1.050 -0.739", "Cu#6": "-1.543 -0.883 -2.566", "O#7": "-1.585 -2.718 -3.187", "O#8": "-3.148 0.009 -3.190"}, "largest_force_left_eV/Å": 0.004}, "electrons_in_r²SCAN": {"net_spin_μB": 2, "moments_in_the_atoms'_spheres_μB": {"O#5": 0.22, "Cu#6": 0.81, "O#7": 0.18, "O#8": 0.18}, "least_gap_within_one_spin_at_the_k_point_eV": 0.29, "energies_of_other_net_spins_above_it_unrelaxed_eV": {"0 μB, with every electron paired (opposed spins weren't tried, and may lie lower)": 0.46, "4 μB": 2.33}}, "top_of_the_host's_phonon_bands_in_r²SCAN": "584 cm⁻¹, from the force constants of a perfect cell of 140 sites. Those lack the long-range field of the longest longitudinal optical waves, which may lie higher, or in a gap. Without that field a gap among the optical bands can also close, and a mode in it then isn't listed.", "local_modes": "In r²SCAN none was found about Na#1, whose motion is shared among the host's own modes, or only weakly localised.", "light_atoms_in_r²SCAN": [{"atom": "Na#1", "neighbours_Å": {"O#2": 2.174, "O#3": 2.175, "O#4": 2.187, "O#5": 2.228}, "principal_axes": [{"axis": "-0.54 0.83 0.11", "force_constant_eV/Å²": 6.89, "own_wavenumber_cm⁻¹": 286, "quartiles_cm⁻¹": [190, 260, 280]}, {"axis": "0.24 0.28 -0.93", "force_constant_eV/Å²": 6.6, "own_wavenumber_cm⁻¹": 279, "quartiles_cm⁻¹": [190, 250, 270]}, {"axis": "0.81 0.47 0.35", "force_constant_eV/Å²": 5.97, "own_wavenumber_cm⁻¹": 266, "quartiles_cm⁻¹": [190, 250, 270]}]}], "own_wavenumber_of_Na#1_along_its_stiffest_axis": {"by_method_cm⁻¹": {"r²SCAN": 286, "HSE06": 288, "PBEsol": 271, "RPBE": 295}, "methods'_range_as_%_of_their_mean": 8.4}, "bonds_by_method_Å": {"mean from Na#1 to O#2, O#3, O#4 and O#5": {"r²SCAN": 2.191, "HSE06": 2.19, "PBEsol": 2.201, "RPBE": 2.172}}, "host_crystal": {"primitive_cell_Å": ["3.2354 0.0000 0.0000", "-1.6177 2.8020 0.0000", "0.0000 0.0000 5.2115"], "supercell_matrices": {"72 sites": [[-1, -3, -1], [1, 3, -1], [3, 0, -1]]}}, "run_times": ["r²SCAN relaxation, force constants and local modes, in VASP, in the small cell (72 atoms): 2,810 s on 16 vCPUs (Intel Xeon).", "HSE06 relaxation and displacements, in VASP, in the small cell (72 atoms): 8,664 s on 32 vCPUs (Intel Xeon).", "PBEsol relaxation and displacements, in VASP, in the small cell (72 atoms): 1,035 s on 16 vCPUs (AMD EPYC).", "RPBE relaxation and displacements, in VASP, in the small cell, begun again by direct minimisation as density mixing had failed (72 atoms): 3,719 s on 16 vCPUs (AMD EPYC).", "r²SCAN single point at another spin, in VASP, in the small cell, 2 runs (72 atoms): 314 to 421 s each on 16 vCPUs (AMD EPYC, Intel Xeon)."]}